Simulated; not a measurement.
{"material": "P6₃/mmc Ru(10-10) on I-42d ZnCN₂(100)", "family": "metals on semiconductors and insulators", "design": {"substrate": "ZnCN2", "film": "Ru", "fit": 1}, "method": "One abrupt interface between two stoichiometric slabs in vacuum, at 0 K, with the film strained to the substrate. Indices are on the axes of each space group's standard setting. Each crystal was relaxed beforehand in r²SCAN+rVV10 in VASP. The learned potential PET-MAD ranked its faces and endings, and with D3 chose the arrangement, and but for magnetic metals and some other magnets set the film's thinning and inner displacements and each slab's far face, which DFT holds as they are. r²SCAN+rVV10 in our DFT code (PAW, 480 eV, dipole correction) relaxed up to 6 Å on each side of the interface, and the same atoms of each slab alone, for up to three pairs of endings. The values are those of the pair with the highest work of separation less the cost of its two cuts, which is the potential's less what the bare slabs gain in DFT. Band edges are those of the unstrained bulk crystals in HSE06, plus any spin–orbit shift from r²SCAN in VASP, lined up by the atoms' potentials in each slab's middle, and followed to the interface along any field there.", "check_against_measurements": {"summary": "The barriers were compared with published measurements on 249 pairs, whatever face was measured and with a pair's two barriers related by its measured gap, and were 0.45 eV off for electrons and 0.53 for holes (root mean square), with the largest misses on wide gaps. Their differences between two substrates under one metal beat predicting none, though for electrons only narrowly without the gaps of over 5 eV, but those between two metals on one substrate didn't: they were 0.44 eV off against 0.38, though 70% of those measured at 0.2 eV or more had the right sign. The works were compared with those of 62 pairs, mostly from liquid drops on ceramics or glass and then raised by 28% (the median by which the solid metals' calculated surface energies exceed their liquids' measured surface tensions), and were 0.76 J/m² too high on average, most of all on nitrides, SiC and diamond, and their differences were worse than predicting none (1.04 against 0.54 J/m²). The dipole is unchecked. Where two metals' barriers were calculated to differ by 0.65 eV or more, the measured difference was typically a third of that, so a ranking of metals is the calculation's, and may not hold in real contacts. The 25 electron barriers that were calculated at 0.6 eV or less, with 1.5 eV or more for holes, were 0.5 eV too low on average. About a fifth of the library was added after this comparison: most of its magnets, ordered alloys and semimetals, every crystal of over 24 atoms, and those with Pr, Nd or a noble gas. Eleven electron barriers with those metals, seven of them Cr's, were then 0.77 eV off, or 0.43 without Cr on BN, which was 2.2 eV too low. Three more were stopped unfinished.", "properties": {"electron barrier": {"bar": "missed, with an error in a change of substrate of 0.63 eV, against a bar of 0.40 and 1.31 for predicting no change", "least_change_taken_as_resolved": "0.65 eV"}, "hole barrier": {"bar": "missed, with an error in a change of substrate of 0.80 eV, against a bar of 0.40 and 1.71 for predicting no change", "least_change_taken_as_resolved": "0.8 eV"}}, "failed": {"a barrier's change between two metals on one substrate": "an error of 0.44 eV, against a bar of 0.40 and 0.38 for predicting no change", "work of separation": "an error in a change of 1.04 J/m², against a bar of 0.45 and 0.54 for predicting no change"}}, "known_limit": "Against measurements of liquid metals on crystals with a gap, this method's works of separation did worse than predicting no change. They are those of ideal, clean faces, and can be many times the measured ones, above all on diamond, SiC and nitrides. Our DFT code often warns that a k-mesh, which is shifted off Γ, lacks the crystal's symmetry. For 107 bulk crystals with that warning, the HSE06 gaps were within 0.1 eV of VASP's. Its effect on the slabs is untested.", "warnings": ["Nothing tests how far the two crystals would react in time, or whether this interface could be grown. Other faces, endings or oxygen contents can give very different values."], "caution": "Some of these results are doubtful; see the notes after them.", "substrate": {"formula": "ZnCN2", "space_group": "I-42d", "lattice_lengths_A": [8.693, 8.693, 5.449], "face": "(100)", "cells_in_the_ending": 1, "outer_planes_before_relaxing": "N, ZnC at 0.5 Å, N at 1.0 Å, ZnCN₂ at 2.1 Å (the cut goes through a plane of Zn₂C₂, and leaves it partly filled, with ZnC)", "on_the_relaxed_bare_face": "each element's outermost atom lies at a depth of 0.0 Å for N, 0.4 Å for C and 0.7 Å for Zn", "hse06_gap_eV": 4.92, "r2scan_rvv10_gap_without_spin_orbit_coupling_eV": 3.79, "spin_orbit_coupling_included": true, "bare_ionisation_energy_eV": 7.32, "bare_electron_affinity_eV": 2.4}, "film": {"formula": "Ru", "space_group": "P6_3/mmc", "lattice_lengths_A": [2.699, 2.699, 4.267], "face": "(10-10)", "cells_in_the_ending": 1, "outer_planes_before_relaxing": "Ru, Ru at 0.8 Å, Ru at 2.3 Å", "note": "The lattice lengths are the unstrained crystal's, and the bare levels the strained film's.", "bare_work_function_eV": 4.85}, "fit": "4 cells of Ru(10-10) on 1 of ZnCN₂(100), with [1-210] along [001], in 47.4 Å² and 120 atoms; the film is strained by +1.9% and +0.9% in the plane and −0.7% along its normal", "values": {"electron_barrier_eV": 1.99, "hole_barrier_eV": 2.93, "work_of_separation_J_per_m2": 1.26, "shortest_distance_across_A": 1.97, "interface_dipole_eV": 0.45}, "standard_errors": {"work_of_separation_J_per_m2": 0.08, "electron_barrier_eV": 0.21, "hole_barrier_eV": 0.21, "interface_dipole_eV": 0.22, "shortest_distance_across_A": 0.09}, "definitions": {"electron_barrier_eV": "The substrate's conduction edge less the Fermi level.", "hole_barrier_eV": "The Fermi level less the substrate's valence edge.", "work_of_separation_J_per_m2": "The energy to part the interface into two relaxed slabs, with the film still strained.", "shortest_distance_across_A": "The shortest distance between an atom of the substrate and one of the film.", "interface_dipole_eV": "How far joining raises the film's levels against the substrate's, from where a common vacuum level puts them.", "standard_errors": "Rough allowances for tied endings, a field in a slab, charge in r²SCAN's bands or a semimetal's gap on the k-mesh. They aren't statistical, and leave out the method's own error."}, "search": ["the learned potential PET-MAD, with D3's dispersion, relaxed 32 placings of 2 pairs of endings, and has a work of separation of 1.04 J/m² for this one", "ZnCN₂ ends, before relaxing and in one cell of its face, in N, ZnC at 0.5 Å, N at 1.0 Å, ZnCN₂ at 2.1 Å (the cut goes through a plane of Zn₂C₂, and leaves it partly filled, with ZnC)", "Ru ends, before relaxing and in one cell of its face, in Ru, Ru at 0.8 Å, Ru at 2.3 Å"], "other_endings": ["in the same DFT with ZnCN₂ ending in Zn, CN₂ at 1.0 Å, N₂ at 2.1 Å, Zn₂C₂ at 2.6 Å, which ranks 0.18 J/m² behind: electron barrier 2.42 eV, hole barrier 2.50 eV, dipole +0.88 eV and work of separation 1.11 J/m², with a bare ionisation energy of 6.46 eV for ZnCN₂ and Ru–N nearest across (its joined cell's furthest atom, of Zn, moved 1.36 Å; less sure, for a rearranged joined cell)", "another pair of endings ties with the first, in this ranking or in the potential's alone, so its values could have come first"], "bonding": "shortest distance across 1.97 Å (Ru–N, the film's atom first); contacts within 1.17 times their covalent radii and 0.7 Å of both atoms' shortest: Ru–N 8.4 per nm² at 1.97–2.45 Å, Ru–C 8.4 per nm² at 2.08–2.58 Å, Ru–Zn 4.2 per nm² at 2.48–2.74 Å", "structure": {"cell_A": [[5.449, 0.0, 0.0], [0.0, 8.693, 0.0], [0.0, 0.0, 48.0]], "symbols": "N Zn C N N N C Zn Zn C N N N N Zn Zn C C N N N N C Zn Zn C N N N N Zn Zn C C N N N N C Zn Zn C N N N N Zn Zn C C N N N N C Zn Zn C N N N N Zn Zn C C N N N N C Zn Zn C N N N Zn C N Ru Ru Ru Ru Ru Ru Ru Ru Ru Ru Ru Ru Ru Ru Ru Ru Ru Ru Ru Ru Ru Ru Ru Ru Ru Ru Ru Ru Ru Ru Ru Ru Ru Ru Ru Ru Ru Ru Ru Ru", "substrate_atoms": 80, "positions_from_the_learned_potential_A": [[1.84, 4.69, 7.36], [3.45, 4.08, 8.11], [0.75, 4.89, 7.79], [5.05, 5.15, 8.22], [1.13, 1.66, 9.67], [3.37, 2.52, 9.22], [2.21, 2.1, 9.46], [4.96, 6.16, 9.84], [4.86, 2.08, 10.37], [2.12, 6.53, 10.61], [1.01, 7.02, 10.65], [3.22, 6.0, 10.66], [4.53, 0.6, 11.7], [5.04, 3.78, 11.61], [0.72, 8.32, 12.2], [3.42, 4.7, 12.25], [0.69, 3.78, 12.15], [3.43, 0.57, 12.22], [1.79, 3.71, 12.67], [2.33, 0.59, 12.75], [3.65, 6.01, 13.74], [0.43, 7.03, 13.74], [4.77, 6.52, 13.78], [2.04, 2.17, 13.96], [2.04, 6.52, 14.75], [4.77, 2.17, 14.94], [3.65, 2.68, 14.98], [0.43, 1.66, 14.98], [1.8, 4.96, 16.02], [2.29, 8.07, 16.02], [3.41, 3.95, 16.53], [0.68, 0.39, 16.53], [3.41, 8.11, 16.53], [0.68, 4.93, 16.53], [4.52, 8.07, 17.04], [5.02, 4.96, 17.04], [0.93, 1.66, 18.09], [3.16, 2.68, 18.09], [2.04, 2.17, 18.12], [4.77, 6.52, 18.31], [4.77, 2.17, 19.1], [2.04, 6.52, 19.29], [0.93, 7.03, 19.32], [3.16, 6.01, 19.32], [4.52, 0.62, 20.37], [5.02, 3.73, 20.37], [0.68, 8.3, 20.88], [3.41, 4.74, 20.88], [0.68, 3.76, 20.88], [3.41, 0.58, 20.88], [1.8, 3.73, 21.39], [2.29, 0.62, 21.39], [3.65, 6.01, 22.43], [0.43, 7.03, 22.43], [4.77, 6.52, 22.47], [2.04, 2.17, 22.66], [2.04, 6.52, 23.45], [4.77, 2.17, 23.63], [3.65, 2.68, 23.67], [0.43, 1.66, 23.67], [1.75, 5.0, 24.8], [2.37, 8.07, 24.69], [3.4, 3.99, 25.16], [0.74, 0.36, 25.13], [3.47, 8.12, 25.22], [0.64, 4.98, 25.32], [4.57, 8.13, 25.75], [4.98, 5.01, 25.84], [1.12, 1.51, 26.75], [3.31, 2.59, 26.68], [2.22, 2.04, 26.76], [4.69, 6.65, 27.05], [5.02, 2.36, 27.48], [1.79, 6.53, 28.29], [0.6, 6.7, 28.52], [2.99, 6.33, 28.08], [5.35, 3.54, 28.94], [3.88, 4.92, 29.22], [1.05, 3.6, 29.56], [2.35, 3.6, 29.44], [1.49, 4.51, 40.64], [0.13, 6.68, 40.01], [0.13, 4.51, 38.49], [4.22, 6.68, 37.73], [1.49, 4.51, 36.14], [0.14, 6.69, 35.41], [0.17, 4.52, 33.84], [4.25, 6.69, 33.06], [1.53, 4.51, 31.47], [0.16, 6.72, 30.76], [1.49, 0.16, 40.64], [0.13, 2.34, 40.01], [0.13, 0.17, 38.49], [4.22, 2.34, 37.73], [1.49, 0.17, 36.14], [0.13, 2.34, 35.41], [0.14, 0.16, 33.83], [4.21, 2.33, 33.1], [1.45, 0.16, 31.55], [0.03, 2.33, 30.82], [4.22, 4.51, 40.64], [2.86, 6.68, 40.01], [2.85, 4.51, 38.49], [1.49, 6.68, 37.73], [4.22, 4.51, 36.14], [2.85, 6.69, 35.41], [2.88, 4.52, 33.86], [1.49, 6.66, 33.03], [4.24, 4.53, 31.68], [2.89, 6.75, 30.89], [4.22, 0.16, 40.64], [2.86, 2.34, 40.01], [2.85, 0.17, 38.49], [1.49, 2.34, 37.73], [4.22, 0.17, 36.14], [2.85, 2.33, 35.4], [2.84, 0.15, 33.81], [1.48, 2.34, 33.08], [4.23, 0.16, 31.55], [2.82, 2.23, 30.89]], "relaxed_positions_A": [[1.84, 4.69, 7.36], [3.45, 4.08, 8.11], [0.75, 4.89, 7.79], [5.05, 5.15, 8.22], [1.13, 1.66, 9.67], [3.37, 2.52, 9.22], [2.21, 2.1, 9.46], [4.96, 6.16, 9.84], [4.86, 2.08, 10.37], [2.12, 6.53, 10.61], [1.01, 7.02, 10.65], [3.22, 6.0, 10.66], [4.53, 0.6, 11.7], [5.04, 3.78, 11.61], [0.72, 8.32, 12.2], [3.42, 4.7, 12.25], [0.69, 3.78, 12.15], [3.43, 0.57, 12.22], [1.79, 3.71, 12.67], [2.33, 0.59, 12.75], [3.65, 6.01, 13.74], [0.43, 7.03, 13.74], [4.77, 6.52, 13.78], [2.04, 2.17, 13.96], [2.04, 6.52, 14.75], [4.77, 2.17, 14.94], [3.65, 2.68, 14.98], [0.43, 1.66, 14.98], [1.8, 4.96, 16.02], [2.29, 8.07, 16.02], [3.41, 3.95, 16.53], [0.68, 0.39, 16.53], [3.41, 8.11, 16.53], [0.68, 4.93, 16.53], [4.52, 8.07, 17.04], [5.02, 4.96, 17.04], [0.93, 1.66, 18.09], [3.16, 2.68, 18.09], [2.04, 2.17, 18.12], [4.77, 6.52, 18.31], [4.77, 2.17, 19.1], [2.04, 6.52, 19.29], [0.93, 7.03, 19.32], [3.16, 6.01, 19.32], [4.52, 0.62, 20.37], [5.02, 3.73, 20.37], [0.68, 8.3, 20.88], [3.41, 4.74, 20.88], [0.68, 3.76, 20.88], [3.41, 0.58, 20.88], [1.8, 3.73, 21.39], [2.29, 0.62, 21.39], [3.65, 6.01, 22.43], [0.43, 7.03, 22.43], [4.77, 6.52, 22.47], [2.04, 2.17, 22.66], [2.04, 6.52, 23.45], [4.77, 2.17, 23.63], [3.65, 2.68, 23.67], [0.43, 1.66, 23.67], [1.77, 4.99, 24.86], [2.39, 8.09, 24.63], [3.41, 3.92, 25.27], [0.77, 0.38, 25.17], [3.49, 8.13, 25.16], [0.64, 4.99, 25.36], [4.59, 8.1, 25.7], [4.96, 5.06, 25.84], [1.24, 1.44, 26.8], [3.5, 2.38, 26.64], [2.37, 1.91, 26.78], [4.64, 6.69, 27.09], [5.12, 2.13, 27.75], [1.79, 6.68, 28.36], [0.57, 6.85, 28.47], [3.01, 6.5, 28.26], [5.47, 3.64, 28.9], [3.88, 4.8, 29.07], [1.22, 3.83, 29.49], [2.43, 3.43, 29.07], [1.47, 4.61, 40.5], [0.11, 6.79, 39.87], [0.11, 4.62, 38.35], [4.2, 6.79, 37.59], [1.47, 4.62, 36.0], [0.11, 6.79, 35.28], [0.13, 4.62, 33.7], [4.21, 6.81, 32.92], [1.43, 4.62, 31.4], [0.16, 6.84, 30.65], [1.47, 0.27, 40.5], [0.11, 2.44, 39.87], [0.11, 0.27, 38.35], [4.2, 2.44, 37.59], [1.47, 0.27, 36.0], [0.11, 2.44, 35.27], [0.11, 0.26, 33.67], [4.2, 2.45, 32.96], [1.45, 0.29, 31.41], [0.02, 2.41, 30.68], [4.2, 4.61, 40.5], [2.84, 6.79, 39.87], [2.83, 4.62, 38.35], [1.47, 6.79, 37.59], [4.2, 4.62, 36.0], [2.83, 6.79, 35.27], [2.83, 4.61, 33.7], [1.49, 6.8, 32.9], [4.2, 4.63, 31.53], [2.89, 6.77, 30.69], [4.2, 0.27, 40.5], [2.84, 2.44, 39.87], [2.83, 0.27, 38.35], [1.47, 2.44, 37.59], [4.2, 0.27, 36.0], [2.83, 2.44, 35.27], [2.83, 0.25, 33.67], [1.46, 2.46, 32.96], [4.18, 0.28, 31.39], [2.8, 2.37, 30.69]], "largest_force_eV_per_A": 0.067}, "notes_on_the_results": {"warnings": ["ZnCN₂'s bare levels, and so the dipole, are those of its partly filled plane, and may be far from a real surface's. So may the line-up, where the crystals hardly bond.", "The joined cell has rearranged, moving an atom of N in ZnCN₂ by 1.2 Å, and another search could end elsewhere."]}, "run_times": ["structure search with the learned potential PET-MAD and D3 (120 atoms): 500 s on 16 vCPUs (AMD EPYC).", "r²SCAN+rVV10 potentials and edges of a bulk crystal in our DFT code (16 atoms): 10 s on 16 vCPUs (AMD EPYC).", "HSE06 band edges of a bulk crystal in our DFT code (16 atoms): 15 s on 16 vCPUs (AMD EPYC).", "r²SCAN+rVV10 relaxation of a slab in our DFT code, 5 runs (40 to 120 atoms): 27 to 408 s each on 16 vCPUs (AMD EPYC, Intel Xeon).", "r²SCAN+rVV10 single point of a slab in our DFT code, 5 runs (40 to 120 atoms): 20 to 181 s each on 16 vCPUs (AMD EPYC)."]}